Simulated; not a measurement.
{"series": "Ordered monolayers: R = octadecyl; bare Pt(111); 4.28 molecules per nm²", "what_changes": "the head", "about": "These values are gathered from the members' own records, and the series may have further members that aren't given here. A pair of members is compared in the methods that have both. The methods disagree on it if two put it in opposite orders, each by more than any stated margin, and it's otherwise too close to tell if one is within that margin. Signs are counted likewise. A percentage is null where the mean size is within the margin. Agreement between methods doesn't show that they're right.", "quantities": [{"quantity": "the energy of the equation, per molecule, in eV", "methods_and_checks": ["Plane-wave PAW DFT in VASP 6.6.1, at 0 K with no vibrations. rev-vdW-DF2 relaxed the structures, and r²SCAN+rVV10, optB88-vdW and BEEF-vdW are single points on those. These calculations missed our marks against measured monolayers, as their changes of work function are off by 69 to 87%, mostly too negative, and their energies are unchecked. A second, harder search of 55 random layers found a packing over 0.1 eV lower for 3 of them, by up to 0.3 eV (16%). It moved their changes of work function, which depend strongly on the packing, by about 0.14 eV (12%) on average, and by up to 1.6 eV."], "members": [{"member": "R–COOH → RCOO* + ½ H₂", "rev-vdW-DF2": -1.72, "r²SCAN+rVV10": -1.9, "optB88-vdW": -2.4, "BEEF-vdW": -1.06}, {"member": "R–C≡CH → RCC* + ½ H₂", "note": "One of the face's Pt has moved by 1.0 Å under the layer, and the values include that change of the face.", "rev-vdW-DF2": -2.73, "r²SCAN+rVV10": -2.98, "optB88-vdW": -3.17, "BEEF-vdW": -1.84}, {"member": "R–NH₂ → RNH₂*", "rev-vdW-DF2": -2.48, "r²SCAN+rVV10": -2.62, "optB88-vdW": -3.07, "BEEF-vdW": -1.78}, {"member": "R–OH → RO* + ½ H₂", "rev-vdW-DF2": -1.06, "r²SCAN+rVV10": -1.14, "optB88-vdW": -1.71, "BEEF-vdW": -0.54}, {"member": "R–PO(OH)₂ → RPO₃* + H₂", "rev-vdW-DF2": -1.32, "r²SCAN+rVV10": -1.56, "optB88-vdW": -1.99, "BEEF-vdW": -0.44}, {"member": "R–PO(OH)₂ → RPO₃H* + ½ H₂", "rev-vdW-DF2": -2.21, "r²SCAN+rVV10": -2.38, "optB88-vdW": -2.91, "BEEF-vdW": -1.45}, {"member": "R–SH → RS* + ½ H₂", "rev-vdW-DF2": -3.01, "r²SCAN+rVV10": -3.2, "optB88-vdW": -3.53, "BEEF-vdW": -2.21}, {"member": "R–SO₃H → RSO₃* + ½ H₂", "note": "One of the face's Pt has moved by 1.1 Å under the layer, and the values include that change of the face.", "rev-vdW-DF2": -1.97, "r²SCAN+rVV10": -2.26, "optB88-vdW": -2.75, "BEEF-vdW": -1.25}], "agreement": {"margin": 0.1, "all methods": {"on_each_member's_sign": {"agree": 8, "disagree": 0}, "on_each_pair's_order": {"agree": 26, "disagree": 0, "too_close_to_tell": 2}}, "r²SCAN+rVV10 against rev-vdW-DF2": {"on_each_member's_sign": {"agree": 8, "disagree": 0}, "on_each_pair's_order": {"agree": 28, "disagree": 0}, "mean_difference": -0.193, "mean_absolute_difference_as_percent_of_the_mean_size": 9.3, "mean_absolute_difference_in_changes_between_members_as_percent_of_their_mean_size": 9.6}, "optB88-vdW against rev-vdW-DF2": {"on_each_member's_sign": {"agree": 8, "disagree": 0}, "on_each_pair's_order": {"agree": 27, "disagree": 0, "too_close_to_tell": 1}, "mean_difference": -0.629, "mean_absolute_difference_as_percent_of_the_mean_size": 30.5, "mean_absolute_difference_in_changes_between_members_as_percent_of_their_mean_size": 15.4}, "BEEF-vdW against rev-vdW-DF2": {"on_each_member's_sign": {"agree": 8, "disagree": 0}, "on_each_pair's_order": {"agree": 26, "disagree": 0, "too_close_to_tell": 2}, "mean_difference": 0.741, "mean_absolute_difference_as_percent_of_the_mean_size": 35.9, "mean_absolute_difference_in_changes_between_members_as_percent_of_their_mean_size": 17.4}}}, {"quantity": "the change of work function, in eV", "methods_and_checks": ["Plane-wave PAW DFT in VASP 6.6.1, at 0 K with no vibrations. rev-vdW-DF2 relaxed the structures, and r²SCAN+rVV10, optB88-vdW and BEEF-vdW are single points on those. These calculations missed our marks against measured monolayers, as their changes of work function are off by 69 to 87%, mostly too negative, and their energies are unchecked. A second, harder search of 55 random layers found a packing over 0.1 eV lower for 3 of them, by up to 0.3 eV (16%). It moved their changes of work function, which depend strongly on the packing, by about 0.14 eV (12%) on average, and by up to 1.6 eV."], "members": [{"member": "R–COOH → RCOO* + ½ H₂", "rev-vdW-DF2": -2.02, "r²SCAN+rVV10": -2.01, "optB88-vdW": -1.94, "BEEF-vdW": -1.83}, {"member": "R–C≡CH → RCC* + ½ H₂", "note": "One of the face's Pt has moved by 1.0 Å under the layer, and the values include that change of the face.", "rev-vdW-DF2": -2.17, "r²SCAN+rVV10": -2.19, "optB88-vdW": -2.11, "BEEF-vdW": -2.02}, {"member": "R–NH₂ → RNH₂*", "rev-vdW-DF2": -3.42, "r²SCAN+rVV10": -3.47, "optB88-vdW": -3.39, "BEEF-vdW": -3.35}, {"member": "R–OH → RO* + ½ H₂", "rev-vdW-DF2": -1.11, "r²SCAN+rVV10": -0.98, "optB88-vdW": -1.04, "BEEF-vdW": -0.89}, {"member": "R–PO(OH)₂ → RPO₃* + H₂", "rev-vdW-DF2": -1.56, "r²SCAN+rVV10": -1.44, "optB88-vdW": -1.47, "BEEF-vdW": -1.32}, {"member": "R–PO(OH)₂ → RPO₃H* + ½ H₂", "rev-vdW-DF2": -1.91, "r²SCAN+rVV10": -1.87, "optB88-vdW": -1.84, "BEEF-vdW": -1.71}, {"member": "R–SH → RS* + ½ H₂", "rev-vdW-DF2": -2.26, "r²SCAN+rVV10": -2.24, "optB88-vdW": -2.22, "BEEF-vdW": -2.09}, {"member": "R–SO₃H → RSO₃* + ½ H₂", "note": "One of the face's Pt has moved by 1.1 Å under the layer, and the values include that change of the face.", "rev-vdW-DF2": -1.49, "r²SCAN+rVV10": -1.42, "optB88-vdW": -1.41, "BEEF-vdW": -1.26}], "agreement": {"margin": 0.3, "all methods": {"on_each_member's_sign": {"agree": 8, "disagree": 0}, "on_each_pair's_order": {"agree": 22, "disagree": 0, "too_close_to_tell": 6}}, "r²SCAN+rVV10 against rev-vdW-DF2": {"on_each_member's_sign": {"agree": 8, "disagree": 0}, "on_each_pair's_order": {"agree": 22, "disagree": 0, "too_close_to_tell": 6}, "mean_difference": 0.04, "mean_absolute_difference_as_percent_of_the_mean_size": 2.9, "mean_absolute_difference_in_changes_between_members_as_percent_of_their_mean_size": 9.8}, "optB88-vdW against rev-vdW-DF2": {"on_each_member's_sign": {"agree": 8, "disagree": 0}, "on_each_pair's_order": {"agree": 22, "disagree": 0, "too_close_to_tell": 6}, "mean_difference": 0.065, "mean_absolute_difference_as_percent_of_the_mean_size": 3.3, "mean_absolute_difference_in_changes_between_members_as_percent_of_their_mean_size": 3.1}, "BEEF-vdW against rev-vdW-DF2": {"on_each_member's_sign": {"agree": 8, "disagree": 0}, "on_each_pair's_order": {"agree": 22, "disagree": 0, "too_close_to_tell": 6}, "mean_difference": 0.184, "mean_absolute_difference_as_percent_of_the_mean_size": 9.2, "mean_absolute_difference_in_changes_between_members_as_percent_of_their_mean_size": 8.0}}}]}